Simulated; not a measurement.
{"formula": "WMo15", "space_group": "Cmmm", "property": "orbital make-up of the electronic states", "method": {"name": "r²SCAN, with Löwdin's projections of the states", "program": "our DFT code", "known_error": "In our tests on 61 crystals, our DFT code and VASP agreed within 0.05 eV on a centre and 1 point on a share nine times in ten, but another choice of orbitals often changes a share by 10 to 60% of itself, and typically moves a centre by 0.1 eV, or by 0.3 for an early metal's d and 0.7 for a metal's p."}, "notes": ["Our DFT code projects the states on free atoms' orbitals, made orthogonal by Löwdin's method, and our own script averages over energy, so counts and shares are approximate.", "A shell's centre is the mean energy of the middle 80% of its filled states, over all its element's atoms, and its marks are the means around their 10% and 90% points. Its count includes its share of the bonds, so a formally empty shell has one too.", "Energies are from the Fermi level, and states are counted down to −17 eV. A shell may have gaps between its marks, so its centre is a mean and needn't be a level. Weight in a distant band can pull a mark far out, and the centre too.", "Densities of states are of both spins, and are converged to about 5%, except beside narrow peaks and in dips. Those at the Fermi level are averaged over about 0.1 eV, so beside a steep edge they take in its tail.", "The rest of the states lies in shells that aren't named, such as most elements' outer s, or in no orbital, as between the atoms. Most metals' empty p shells aren't projected on, so their neighbours' counts and shares take in part of that weight.", "These states are calculated without spin–orbit coupling, which would split W 5d."], "values": {"filled_shells": {"W 5d": {"electrons_per_atom": 4.8, "centre_eV": -3.05, "lower_mark_eV": -4.8, "upper_mark_eV": -1.2}, "Mo 4d": {"electrons_per_atom": 5.1, "centre_eV": -2.96, "lower_mark_eV": -4.8, "upper_mark_eV": -1.1}}, "states_at_the_fermi_level_per_eV_per_atom": 0.53, "mean_states_per_eV_per_atom_in_ranges_from_the_fermi_level": {"−1.5 to 0 eV": 0.59, "−0.3 to 0 eV": 0.59, "0 to 0.3 eV": 0.52, "0 to 1.5 eV": 0.92}, "shares_at_the_fermi_level_percent": {"Mo 4d": 82, "W 5d": 4, "the rest": 14}, "states_at_the_fermi_level_per_eV_per_atom_of_its_element": {"W 5d": 0.38, "Mo 4d": 0.47}}, "structure": {"cell": {"a": 6.304, "b": 8.916, "c": 8.915}, "sites": [["W", "2a", 0, 0, 0], ["Mo", "2b", 0.5, 0, 0], ["Mo", "2c", 0.5, 0, 0.5], ["Mo", "2d", 0, 0, 0.5], ["Mo", "4e", 0.25, 0.25, 0], ["Mo", "4f", 0.25, 0.25, 0.5], ["Mo", "8n", 0, 0.2496, 0.2501], ["Mo", "8o", 0.2502, 0, 0.2501]], "relaxed_in": "r²SCAN", "starting_structure": "a guess, made by putting other elements into another crystal's structure, and relaxing or resizing it with learned potentials"}, "ground_state": {"method": "r²SCAN", "program": "our DFT code", "energy_above_hull_meV_per_atom": 3, "magnetic_order": "none"}, "notes_on_the_results": {"notes": ["Within 1.5 eV of the Fermi level the density of states, per eV and atom and averaged over about 0.1 eV, is highest (1.23) at +1.40 eV. Within 1.5 eV of the Fermi level it is lowest (0.40) at −0.60 eV."]}, "run_times": {"this_property": ["Our DFT code, r²SCAN single point with density of states (16 atoms, 196 k-points, 1,352-point k-mesh for the density of states): 43 s on 16 vCPUs (AMD EPYC)."]}}